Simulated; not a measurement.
{"formula": "LaNiCu4", "space_group": "P-6m2", "property": "Bader charges", "method": {"name": "r²SCAN, with Bader's analysis of the density", "program": "our DFT code", "known_error": "In our tests on over 100 crystals, our DFT code's and VASP's mean charges of an element differed by 0.01 e in the median, and by about 0.3 e at most, in perchlorates, where our DFT code's match a calculation with all the electrons."}, "notes": ["A Bader charge is not an oxidation state: in a salt it's usually smaller, and in an alloy it also counts how the atoms share the space.", "Our own script averages the atoms' charges, and gives any maximum of the density on a bond between two like atoms of a non-metal or metalloid to those atoms.", "Electrons between the atoms, as in an electride, count as an atom's unless the density has a maximum there."], "structure": {"cell": {"a": 5.079, "c": 4.053}, "sites": [["La", "1a", 0, 0, 0], ["Ni", "1c", "1/3", "2/3", 0], ["Cu", "1e", "2/3", "1/3", 0], ["Cu", "3k", 0.4988, 0.5012, 0.5]], "relaxed_in": "r²SCAN", "starting_structure": "a guess, made by putting other elements into another crystal's structure, and relaxing or resizing it with learned potentials"}, "values": {"mean_charges_e": {"La": 1.45, "Ni": -0.39, "Cu": -0.26}, "mean_basin_volumes_Å3": {"La": 20.5, "Ni": 13.8, "Cu": 14.1}}, "ground_state": {"method": "r²SCAN", "program": "our DFT code", "energy_above_hull_meV_per_atom": 0, "magnetic_order": "none"}, "run_times": {"this_property": ["Our DFT code, r²SCAN single point with Bader charges (6 atoms, 1,200 k-points): 33 s on 4 vCPUs (AMD EPYC)."]}}